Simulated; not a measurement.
{"property": "local vibrational modes of a defect", "host": "Hf₀.₅Zr₀.₅O₂ in hafnia's polar orthorhombic form, with Hf and Zr in alternate (001) planes", "formula": "HfZrO4", "defect": "Ga on a site of Hf paired with N on a site of O", "symbol": "Ga_Hf–N_O", "charge": "+3", "space_group_of_the_host": "Pc", "series": ["Local modes of N on a site of O paired with another defect, in Hf₀.₅Zr₀.₅O₂ in hafnia's polar orthorhombic form, with Hf and Zr in alternate (001) planes", "Local modes of Ga_Hf–N_O in Hf₀.₅Zr₀.₅O₂ in hafnia's polar orthorhombic form, with Hf and Zr in alternate (001) planes, by charge", "Local modes of Ga_Hf–N_O(+3) across hosts"], "method": "Every value is calculated by DFT, and not measured, in the plane-wave PAW program VASP 6.6.1, and is in the meta-GGA r²SCAN unless it's under another method's name. The cell has 96 sites, on the lattice of r²SCAN in our DFT code, with one mean-value k-point, a cutoff of 500 eV and the PAW files Ga_d_GW, Hf_sv_GW, N_GW_new, O_GW_new and Zr_sv_GW. Its charge has a uniform background, and its forces no correction for that. Each run began with a rough one in PBEsol, from neutral atoms, whose mismatch in charge can set off a BRMIX warning there. The form and spin that it starts from were the lowest at this charge in HSE06, in a search of many sites, shapes and spins in our DFT code, on an earlier build, in which this charge is stable for some Fermi levels. That leaves out states whose carrier spreads into the host's bands. Such a search misses a lower form in about 4% of cases. r²SCAN relaxed that start, and moved the light atom (N#1) by ±0.02 Å along three axes. The other force constants began as the perfect supercell's in r²SCAN, with guessed springs for new bonds. Those that a local mode needs were then calculated, by further moves along it, until at least 95% of it lay along calculated moves. That analysis is by our own code. To compare methods, the screened hybrid HSE06 and the GGAs PBEsol and RPBE were each set to relax the defect in that cell, and to move it there along the highest of those modes, up to three (only the highest of a degenerate set), allowing for a small change in their shape. All keep that one lattice. Each method's own would change its values. There is no dispersion term, spin–orbit coupling, temperature or zero-point expansion of the lattice.", "lab_check": "For modes of heavier atoms, r²SCAN passed a check against 45 measured lines in semiconductors, with none in an oxide. It found no mode for one. Its harmonic values of the rest were 2.0% off on average and 9% at worst, and its changes between defects in one host were 8% off, with the right sign in 269 of the 270 that were over 3%. HSE06 was about 2% off, and PBEsol and RPBE 3 to 4% too low. Over both H and heavier atoms, 45 isotope shifts were 4.6% off. Most of the measured lines were read in abstracts, reviews and tables, and no mode in a gap of the host's bands was among them.", "known_error": "In 95 defects in oxides, nitrides and other crystals with wide gaps, a cell of about twice this size changed local modes by 0.5% on average and 2.6% at most, but for one that relaxed otherwise. A 2×2×2 k-mesh changed those of about 120 defects by 0.2% on average and 3% at most. Harder PAW files at 950 eV changed 115 defects' modes by 0.5% on average and 7% at most. Moving every atom changed three defects' by at most 0.2%. A mode near a band's edge can count as local in one cell and not in another, and one can be missed if it's weakly localised, above all in a gap, or if it lies mostly on a displaced neighbour. Under 1,000 cm⁻¹ HSE06's values, which come from its forces, are now and then rough. ", "definitions": "A local mode here lies outside the perfect crystal's phonon bands (over 1% above their top, or in a gap and 2.5% clear of them), and has at least 30% of its kinetic energy on the light atoms and their neighbours. The defect's other atoms may have modes of their own, which are given apart, and only where they were calculated and lie over 2% above the bands. The point group is that of the atoms within about 3 Å of the defect, to 0.05 Å. Modes that it makes degenerate are given as one, at their mean, since the cell's shape and its k-points can split them, and can lower the point group too. Wavenumbers are harmonic unless they're called anharmonic, and are for each element's commonest isotope. Whether a mode shows in infrared absorption or Raman scattering isn't calculated. A light atom's force constants and own wavenumbers are with every other atom held, along its three principal axes, and aren't lines of a spectrum. Its quartiles are those of the wavenumbers among which its kinetic energy along that axis is shared once all atoms move. Inside the host's bands these are rough, since they rest mostly on the perfect crystal's force constants, and are no sharp lines. A small v is a vacancy.", "notes": ["The partly guessed force constants suggest a further mode above the host's bands, on the defect's other atoms. It wasn't calculated, and may be false."], "structure_in_r²SCAN": {"shape": "One Ga lies 0.81 Å from a 7-fold site of Hf, with 4 O at 1.85 to 1.96 Å and 1 N at 1.93 Å. One N lies between the sites, with 2 O at 1.31 to 1.36 Å and 1 Ga at 1.93 Å. A 3-fold site of O is empty, 2.63 Å from the Ga and 1.96 Å from the N. Those two atoms are 1.93 Å apart.", "point_group": "C1", "atoms_Å": {"N#1": "0.000 0.000 0.000", "O#2": "-0.933 0.705 -0.585", "O#3": "1.232 0.101 -0.573", "Ga#4": "-0.436 -1.881 0.126"}, "largest_force_left_eV/Å": 0.005}, "electrons_in_r²SCAN": {"net_spin_μB": 1, "moments_in_the_atoms'_spheres_μB": {"N#1": 0.41, "O#2": 0.23, "O#3": 0.1}, "least_gap_within_one_spin_at_the_k_point_eV": 2.3, "energies_of_other_net_spins_above_it_unrelaxed_eV": {"3 μB": 4.36}}, "top_of_the_host's_phonon_bands_in_r²SCAN": "784 cm⁻¹, from the force constants of a perfect cell of 144 sites. Those lack the long-range field of the longest longitudinal optical waves, which may lie higher, or in a gap. Without that field a gap among the optical bands can also close, and a mode in it then isn't listed.", "local_modes": [{"r²SCAN_wavenumber_cm⁻¹": 1227, "degeneracy": 1, "lies": "57% above the host's phonon bands", "shares_of_its_kinetic_energy": {"N#1": 0.56, "O#2": 0.36, "O#3": 0.07}, "moves_for_a_longest_of_1": {"N#1": "0.19 -0.75 0.63", "O#2": "-0.42 0.46 -0.42", "O#3": "0.24 0.12 -0.17"}, "changes_of_bonds_with_those_moves": {"N#1–O#2": 1.56, "N#1–O#3": 0.45, "N#1–Ga#4": -0.76}, "isotopes_in_r²SCAN": [{"change": "¹⁵N in place of ¹⁴N at N#1", "wavenumber_cm⁻¹": 1204, "shift_cm⁻¹": -23.1}, {"change": "¹⁸O in place of ¹⁶O at O#2", "wavenumber_cm⁻¹": 1203, "shift_cm⁻¹": -24.5}], "by_method_cm⁻¹": {"r²SCAN": 1227, "HSE06": 1323, "PBEsol": 1199, "RPBE": 1163}, "methods'_range_as_%_of_their_mean": 13.1}, {"r²SCAN_wavenumber_cm⁻¹": 986, "degeneracy": 1, "lies": "26% above the host's phonon bands", "motion": "N#1 moves to and fro between O#2 and O#3, lengthening one distance as it shortens the other: an asymmetric stretch.", "shares_of_its_kinetic_energy": {"N#1": 0.61, "O#3": 0.26, "O#2": 0.09}, "moves_for_a_longest_of_1": {"N#1": "-0.96 -0.09 0.26", "O#2": "0.32 -0.15 0.06", "O#3": "0.52 0.14 -0.30"}, "changes_of_bonds_with_those_moves": {"N#1–O#2": -0.86, "N#1–O#3": 1.59, "N#1–Ga#4": -0.34}, "isotopes_in_r²SCAN": [{"change": "¹⁵N in place of ¹⁴N at N#1", "wavenumber_cm⁻¹": 966, "shift_cm⁻¹": -20.2}, {"change": "¹⁸O in place of ¹⁶O at O#3", "wavenumber_cm⁻¹": 972, "shift_cm⁻¹": -14.4}], "by_method_cm⁻¹": {"r²SCAN": 986, "HSE06": 1096, "PBEsol": 995, "RPBE": 948}, "methods'_range_as_%_of_their_mean": 14.7}], "light_atoms_in_r²SCAN": [{"atom": "N#1", "neighbours_Å": {"O#2": 1.308, "O#3": 1.363, "Ga#4": 1.935}, "principal_axes": [{"axis": "-0.09 0.79 -0.61", "force_constant_eV/Å²": 50.0, "own_wavenumber_cm⁻¹": 986, "quartiles_cm⁻¹": [650, 1230, 1230]}, {"axis": "0.99 -0.02 -0.16", "force_constant_eV/Å²": 32.7, "own_wavenumber_cm⁻¹": 797, "quartiles_cm⁻¹": [270, 990, 990]}, {"axis": "-0.14 -0.62 -0.77", "force_constant_eV/Å²": 6.98, "own_wavenumber_cm⁻¹": 368, "quartiles_cm⁻¹": [240, 340, 440]}]}], "bonds_by_method_Å": {"N#1–O#2": {"r²SCAN": 1.308, "HSE06": 1.292, "PBEsol": 1.311, "RPBE": 1.322}}, "host_crystal": {"primitive_cell_Å": ["0.0000 5.0511 0.0000", "-0.0077 0.0000 5.0781", "5.2654 0.0000 -0.0080"], "supercell_matrices": {"96 sites": [[0, 0, 2], [1, 2, 0], [-2, 0, 1]]}}, "run_times": ["r²SCAN relaxation, force constants and local modes, in VASP, in the small cell (96 atoms): 6,652 s on 16 vCPUs (AMD EPYC).", "HSE06 relaxation and displacements, in VASP, in the small cell (96 atoms): 23,770 s on 32 vCPUs (AMD EPYC).", "PBEsol relaxation and displacements, in VASP, in the small cell (96 atoms): 2,786 s on 16 vCPUs (AMD EPYC).", "RPBE relaxation and displacements, in VASP, in the small cell (96 atoms): 3,307 s on 16 vCPUs (Intel Xeon).", "r²SCAN single point at another spin, in VASP, in the small cell (96 atoms): 464 s on 16 vCPUs (AMD EPYC)."]}